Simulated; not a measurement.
{"title": "Cu dissolved in TaB₂", "series": ["Cu in conducting borides, oxides and phosphides, between the sites", "Cu in conducting borides, oxides and phosphides, on a metal's site", "Cu in conducting borides, oxides and phosphides, on a non-metal's site", "Guests in TaB₂, between the sites", "Guests in TaB₂, on the B site", "Guests in TaB₂, on the Ta site"], "method": "Plane-wave PAW DFT in our DFT code, in a neutral periodic cell of the ideal crystal, of fixed size, at 0 K, with no zero-point energy or spin–orbit coupling. The learned potential PET-OMat-S 1.0 proposed starting structures, and gives none of the values. r²SCAN relaxed them with quicker settings: a 2×2×2 k-mesh, a smearing of 0.2 eV, coarser grids, larger cores for a host's late metals, and plane waves that fade out around 390 eV. r²SCAN's energies are single points at those structures, on a 6×6×5 mesh (interpolated from a coarser one) with that cutoff at 450 eV and a search for lower electronic and magnetic states, and are extrapolated from a smearing of 0.1 eV to none. PBEsol, RPBE and optB86b-vdW gave single points on the coarse mesh, with spin only where r²SCAN has moments and with those structures stretched to each one's own lattice, and take r²SCAN's correction for the mesh. Tantalum has 13 valence electrons.", "definitions": "A solution energy is that of putting one guest atom in the crystal, and is positive where that costs energy. The guest comes from face-centred cubic Cu. A removed host atom joins its own pure element (body-centred cubic Ta; α-rhombohedral B), so energies for different sites aren't for one equilibrium. A relaxation volume is by how much the defect would swell the crystal at a fixed shape (which the bulk modulus also assumes), from the cell's pressure. The strain energy is roughly what that swelling would take off the solution energy, and hasn't been taken off.", "known_errors": "These solution energies haven't been checked against measurements. In tests, a final mesh 1.6 times as dense moved 9 solution energies by 0.03 eV on average (0.9% of their size, and 0.06 eV at most). Cells of twice the size moved 15 solution energies by 0.05 eV on average (1.4% of their size, and 0.19 eV at most). VASP in our DFT code's place moved 9 solution energies by 0.01 eV on average (0.3% of their size, and 0.03 eV at most).", "host": {"name": "TaB₂", "structure": "AlB₂ type", "space_group": "P6/mmm (191)", "r²SCAN lattice constants, Å": [3.09, 3.09, 3.304], "r²SCAN bulk modulus, GPa": 315, "supercell": "192 sites, at least 12.36 Å from their images", "formation energy, eV per atom": {"r²SCAN": -0.68, "PBEsol": -0.71, "RPBE": -0.63, "optB86b-vdW": -0.66}, "r²SCAN mean Bader charges, e": {"Ta": 1.52, "B": -0.76}}, "sites": {"on the Ta site": {"solution energy, eV": {"against pure Ta": {"r²SCAN": 2.06, "PBEsol": 2.32, "RPBE": 2.01, "optB86b-vdW": 2.12}}, "agreement": "r²SCAN, PBEsol, RPBE and optB86b-vdW put it from 2.01 to 2.32 eV, a spread of 15% of r²SCAN's value.", "in r²SCAN": {"guest's nearest atoms' distances, Å": {"B": [2.15, 2.15, 2.16, 2.16, 2.46, 2.46, 2.47, 2.47, 2.76, 2.76, 2.76, 2.76], "Ta": [2.63]}, "guest's Bader charge, e": 0.45, "guest's Bader volume, Å³": 9.4, "guest's moment, μB": 0.0, "relaxation volume, Å³": -0.4, "those distances in the perfect crystal, Å": {"B": [2.43, 2.43, 2.43, 2.43, 2.43, 2.43, 2.43, 2.43, 2.43, 2.43, 2.43, 2.43], "Ta": [3.09, 3.09, 3.09, 3.09, 3.09, 3.09]}, "guest's distance from the site, Å": 0.52, "largest move of a host atom, Å": 0.06, "strain energy of the fixed cell, eV": 0.0, "atoms around the guest (x y z from it, Å)": "B -1.02 0.89 -1.67; B -1.02 0.89 1.67; B -1.02 -0.90 -1.67; B -1.02 -0.90 1.67; B 0.53 1.75 -1.64; B 0.53 1.75 1.64; B 0.53 -1.77 -1.64; B 0.53 -1.77 1.64; Ta -2.63 -0.01 0.00; B 2.05 0.87 -1.63; B 2.05 0.87 1.63; B 2.05 -0.89 -1.63; B 2.05 -0.89 1.63; Ta -1.03 2.67 0.00; Ta -1.03 -2.68 0.00; Ta 2.06 2.65 0.00; Ta 2.06 -2.67 0.00; Ta 0.53 -0.01 -3.34; Ta 0.53 -0.01 3.34"}}, "on the B site": {"solution energy, eV": {"against pure B": {"r²SCAN": 0.95, "PBEsol": 1.09, "RPBE": 1.13, "optB86b-vdW": 1.11}}, "agreement": "r²SCAN, PBEsol, RPBE and optB86b-vdW put it from 0.95 to 1.13 eV, a spread of 19% of r²SCAN's value.", "in r²SCAN": {"guest's nearest atoms' distances, Å": {"B": [1.92, 1.92, 1.93]}, "guest's Bader charge, e": -0.78, "guest's Bader volume, Å³": 10.8, "guest's moment, μB": 0.0, "relaxation volume, Å³": 7.9, "those distances in the perfect crystal, Å": {"B": [1.78, 1.78, 1.78]}, "guest's distance from the site, Å": 0.0, "largest move of a host atom, Å": 0.14, "strain energy of the fixed cell, eV": 0.03, "atoms around the guest (x y z from it, Å)": "B 1.67 0.96 0.00; B -1.67 0.96 0.00; B 0.00 -1.93 0.00; Ta 1.60 -0.93 1.72; Ta 1.60 -0.93 -1.72; Ta -1.60 -0.93 1.72; Ta -1.60 -0.93 -1.72; Ta 0.00 1.85 1.73; Ta 0.00 1.85 -1.73; B 1.56 2.69 0.00; B -1.56 2.69 0.00; B 1.55 -2.70 0.00; B -1.55 -2.70 0.00; B 3.12 0.00 0.00; B -3.12 0.00 0.00; B 0.00 0.00 3.29; B 0.00 0.00 -3.29"}}, "added, as an interstitial": {"solution energy, eV": {"r²SCAN": 5.84, "PBEsol": 6.01, "RPBE": 5.73, "optB86b-vdW": 5.82}, "agreement": "r²SCAN, PBEsol, RPBE and optB86b-vdW put it from 5.73 to 6.01 eV, a spread of 5% of r²SCAN's value.", "in r²SCAN": {"form": "The guest is on a site of B, 0.06 Å from its centre. Empty or shared site: B (1.7 Å from the guest). An atom of B (2.0 Å from the guest) lies off the sites, 1.54 Å from an atom of B. An atom of B (2.0 Å from the guest) lies off the sites, 1.54 Å from an atom of B.", "guest's nearest atoms' distances, Å": {"B": [1.94, 1.94, 2.0, 2.0]}, "guest's moment, μB": 0.0, "relaxation volume, Å³": 18.7, "atoms around the guest (x y z from it, Å)": "B 1.66 1.01 0.00; B -1.66 1.01 0.00; B 0.00 -1.84 0.77; B 0.00 -1.84 -0.77; Ta 0.00 1.90 -1.72; Ta 0.00 1.90 1.72; Ta 1.63 -0.83 1.85; Ta 1.63 -0.83 -1.85; Ta -1.63 -0.83 1.85; Ta -1.63 -0.83 -1.85; B -1.41 -2.57 0.00; B 1.41 -2.57 0.00; B 3.10 0.05 0.00; B -3.10 0.05 0.00; B 1.56 2.74 0.00; B -1.56 2.74 0.00; B 0.00 0.07 -3.34; B 0.00 0.07 3.34; B 3.03 -1.72 0.00; B -3.03 -1.72 0.00", "strain energy of the fixed cell, eV": 0.2}}}, "notes_on_the_results": {"doubts": ["In r²SCAN this ideal crystal would gain by forming vacancies at any chemical potentials, so a real one probably differs from it, and nothing is given for an equilibrium."]}, "run_times": ["r²SCAN relaxation of the perfect supercell, in our DFT code (192 atoms): 106 s on 16 vCPUs (AMD EPYC).", "r²SCAN single points at the full cutoff, on the fine mesh with a search for lower electronic states, and on the coarse mesh, in our DFT code, 6 runs (192 to 193 atoms): 583 to 1,392 s each on 16 vCPUs (AMD EPYC).", "single points in PBEsol, RPBE, optB86b-vdW, in our DFT code, 4 runs (192 to 193 atoms): 155 to 1,109 s each on 8 vCPUs (AMD EPYC, Intel Xeon).", "relaxations of a reference crystal or molecule in each functional, in our DFT code, 8 runs (1 to 36 atoms): 5 to 37 s each on 8 vCPUs (AMD EPYC).", "a search for single sites' forms with the learned potential PET-OMat-S 1.0, which only proposes structures, 2 runs (192 atoms): 100 to 138 s each on 4 vCPUs (AMD EPYC).", "r²SCAN relaxations of one site, in our DFT code, 2 runs (192 atoms): 154 to 243 s each on 8 vCPUs (AMD EPYC, Intel Xeon).", "r²SCAN single points at the full cutoff, on the fine mesh with a search for lower electronic states, and on the coarse mesh, in our DFT code (192 atoms): 564 s on 32 vCPUs (AMD EPYC).", "a search for forms and paths with the learned potential PET-OMat-S 1.0, which only proposes structures (193 atoms): 1,528 s on 8 vCPUs (Intel Xeon).", "a stretch of the search for the lowest path, which is many r²SCAN relaxations and elastic bands, in our DFT code, 25 runs (193 atoms): 9 to 8,307 s each on 16 vCPUs (AMD EPYC, AMD EPYC 9755, Intel Xeon, Intel Xeon Platinum 8259CL).", "a search for forms and paths with the learned potential PET-MAD-S 1.6, which only proposes structures (193 atoms): 7,097 s on 8 vCPUs (AMD EPYC).", "single points in HSE06, in our DFT code (193 atoms): 83 s on one H100."]}